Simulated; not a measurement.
{"material": "P6₃/mmc MoS₂(0001) on Ibam SiSe₂(100)", "family": "junctions of semiconductors and insulators", "design": {"substrate": "SiSe2", "film": "MoS2", "fit": 1}, "method": "One abrupt interface between two stoichiometric slabs in vacuum, at 0 K, with the film strained to the substrate. Each crystal was relaxed beforehand in r²SCAN+rVV10 in VASP. The learned potential PET-MAD ranked its faces and endings, and with D3 chose the arrangement, and but for a ferromagnet set the film's thinning and inner displacements and each slab's far face, which DFT holds as they are. r²SCAN+rVV10 in our DFT code (PAW, 480 eV, dipole correction) relaxed up to 6 Å on each side of the interface, and the same atoms of each slab alone, for up to three pairs of endings. The values are those of the pair with the highest work of separation less what its two cuts cost in the potential. Band edges are those of the unstrained bulk crystals in HSE06, plus any spin–orbit shift from r²SCAN in VASP, lined up by the atoms' potentials in each slab's middle, and followed to the interface along any field there.", "check_against_measurements": {"summary": "The valence offsets were compared with published measurements on 103 pairs, whatever face was measured, and the conduction offsets on 40, many of them derived from measured gaps. They were 0.91 and 0.93 eV off (root mean square). Half of the valence offsets were within 0.38 eV, but 19 missed by over 1 eV, and the worst by 3.9 eV. Sorted afterwards, those with a face that is said to be made neutral by a partly filled plane, or with a warning of a field, did no better than predicting no change, and those with a gap of over 6 eV were about 1.2 eV off. The work and the dipole are unchecked. About a fifth of the library was added after this comparison: most of its magnets, ordered alloys and semimetals, every crystal of over 24 atoms, and those with Pr, Nd or a noble gas.", "properties": {"valence offset": {"bar": "missed, with a mean error in a change of 0.92 eV, against a bar of 0.35 and 1.76 for predicting no change", "least_change_taken_as_resolved": "0.95 eV"}, "conduction offset": {"bar": "missed, with a mean error in a change of 0.70 eV, against a bar of 0.35 and 1.42 for predicting no change", "least_change_taken_as_resolved": "0.95 eV"}}}, "known_limit": "Our DFT code often warns that a k-mesh, which is shifted off Γ, lacks the crystal's symmetry. For 107 bulk crystals with that warning, the HSE06 gaps were within 0.1 eV of VASP's. Its effect on the slabs is untested.", "warnings": ["Nothing tests whether the two crystals would react, or whether this interface could be grown. Other faces, endings or oxygen contents can give very different values."], "substrate": {"formula": "SiSe2", "space_group": "Ibam", "lattice_lengths_A": [6.008, 9.642, 5.851], "face": "(100)", "cells_in_the_ending": 1, "outer_planes_before_relaxing": "Se₂, Si₂ at 1.3 Å, Se₂ at 2.6 Å", "hse06_gap_eV": 2.66, "spin_orbit_coupling_included": true, "bare_ionisation_energy_eV": 6.21, "bare_electron_affinity_eV": 3.55}, "film": {"formula": "MoS2", "space_group": "P6_3/mmc", "lattice_lengths_A": [3.175, 3.175, 12.402], "face": "(0001)", "cells_in_the_ending": 1, "outer_planes_before_relaxing": "S, Mo at 1.6 Å", "hse06_gap_eV": 1.45, "spin_orbit_coupling_included": true, "bare_ionisation_energy_eV": 5.71, "bare_electron_affinity_eV": 4.27}, "fit": "13 cells of MoS₂(0001) on 2 of SiSe₂(100), with [2-750] along [01-1], in 112.8 Å² and 228 atoms; the film is strained by +2.2% and −2.7% in the plane and +0.7% along its normal", "values": {"valence_offset_eV": 0.61, "conduction_offset_eV": -0.6, "work_of_separation_J_per_m2": 0.16, "shortest_distance_across_A": 3.4, "interface_dipole_eV": 0.12, "alignment": "straddling (type I), with the lower conduction edge in MoS₂ and the higher valence edge in MoS₂"}, "standard_errors": {}, "definitions": {"valence_offset_eV": "The film's valence edge less the substrate's.", "conduction_offset_eV": "The film's conduction edge less the substrate's.", "work_of_separation_J_per_m2": "The energy to part the interface into two relaxed slabs, with the film still strained.", "shortest_distance_across_A": "The shortest distance between an atom of the substrate and one of the film.", "interface_dipole_eV": "How far joining raises the film's levels against the substrate's, from where a common vacuum level puts them."}, "search": ["the learned potential PET-MAD, with D3's dispersion, relaxed 32 placings, and has a work of separation of 0.18 J/m² for this one", "SiSe₂ ends, before relaxing and in one cell of its face, in Se₂, Si₂ at 1.3 Å, Se₂ at 2.6 Å", "MoS₂ ends, before relaxing and in one cell of its face, in S, Mo at 1.6 Å"], "other_endings": [], "bonding": "shortest distance across 3.40 Å (S–Se, the film's atom first); contacts within 1.17 times their covalent radii and 0.7 Å of both atoms' shortest: none", "structure": {"cell_A": [[5.851, 9.642, 0.0], [-5.851, 9.642, 0.0], [0.0, 0.0, 56.0]], "symbols": "Se Se Si Si Se Se Se Se Si Si Se Se Se Se Si Si Se Se Se Se Si Si Se Se Se Se Si Si Se Se Se Se Si Si Se Se Se Se Si Si Se Se Se Se Si Si Se Se Se Se Si Si Se Se Se Se Si Si Se Se Se Se Si Si Se Se Se Se Si Si Se Se S Mo S S Mo S S Mo S S Mo S S Mo S S Mo S S Mo S S Mo S S Mo S S Mo S S Mo S S Mo S S Mo S S Mo S S Mo S S Mo S S Mo S S Mo S S Mo S S Mo S S Mo S S Mo S S Mo S S Mo S S Mo S S Mo S S Mo S S Mo S S Mo S S Mo S S Mo S S Mo S S Mo S S Mo S S Mo S S Mo S S Mo S S Mo S S Mo S S Mo S S Mo S S Mo S S Mo S S Mo S S Mo S S Mo S S Mo S S Mo S S Mo S S Mo S S Mo S S Mo S", "substrate_atoms": 72, "positions_from_the_learned_potential_A": [[0.01, 13.26, 6.73], [2.93, 6.03, 6.75], [-1.45, 14.46, 8.0], [1.47, 4.81, 8.01], [0.01, 15.67, 9.26], [-2.91, 13.22, 9.25], [2.92, 8.45, 9.8], [-0.0, 10.83, 9.8], [-4.39, 9.64, 11.09], [-1.46, 9.64, 11.09], [-2.93, 10.84, 12.36], [0.0, 8.45, 12.36], [-0.0, 3.62, 12.8], [2.93, 6.02, 12.8], [-1.46, 14.46, 14.08], [1.46, 4.82, 14.08], [0.0, 6.02, 15.37], [-2.93, 13.27, 15.37], [2.93, 8.45, 15.81], [-0.0, 1.2, 15.81], [-4.39, 9.64, 17.09], [-1.46, 9.64, 17.09], [-2.93, 10.84, 18.37], [0.0, 8.45, 18.37], [-0.0, 3.62, 18.81], [2.93, 6.02, 18.81], [-1.46, 14.46, 20.09], [1.46, 4.82, 20.09], [-0.0, 6.01, 21.37], [-2.93, 13.27, 21.37], [2.88, 8.4, 21.92], [-0.04, 1.21, 21.88], [-4.41, 9.64, 23.13], [-1.49, 9.68, 23.14], [-2.97, 10.87, 24.39], [-0.06, 8.44, 24.4], [0.01, 3.61, 6.73], [-2.92, 6.03, 6.75], [-1.45, 4.81, 8.0], [1.47, 14.45, 8.01], [0.01, 6.03, 9.26], [2.94, 13.22, 9.25], [-2.93, 8.45, 9.8], [-0.0, 1.19, 9.8], [1.46, 9.64, 11.09], [4.39, 9.64, 11.09], [2.93, 10.84, 12.36], [0.0, 18.09, 12.36], [0.0, 13.27, 12.8], [-2.93, 6.02, 12.8], [-1.46, 4.82, 14.08], [1.46, 14.46, 14.08], [-0.0, 15.66, 15.37], [2.93, 13.27, 15.37], [-2.93, 8.45, 15.81], [-0.0, 10.84, 15.81], [1.46, 9.64, 17.09], [4.39, 9.64, 17.09], [2.93, 10.84, 18.37], [0.0, 18.09, 18.37], [-0.0, 13.27, 18.81], [-2.93, 6.02, 18.81], [-1.46, 4.82, 20.09], [1.46, 14.46, 20.08], [-0.0, 15.65, 21.37], [2.92, 13.28, 21.37], [-2.93, 8.45, 21.87], [-0.0, 10.92, 21.94], [1.44, 9.65, 23.18], [4.37, 9.62, 23.14], [2.94, 10.85, 24.41], [-0.01, 18.05, 24.38], [-2.25, 13.67, 49.27], [-0.46, 13.19, 47.71], [-2.25, 13.67, 46.15], [-0.45, 13.19, 43.1], [-2.24, 13.67, 41.54], [-0.45, 13.19, 39.98], [-2.24, 13.68, 36.86], [-0.45, 13.2, 35.3], [-2.24, 13.68, 33.74], [-0.44, 13.21, 30.69], [-2.23, 13.68, 29.13], [-0.44, 13.19, 27.58], [0.0, 11.45, 49.27], [1.79, 10.96, 47.71], [0.0, 11.45, 46.15], [1.8, 10.96, 43.1], [0.01, 11.45, 41.54], [1.8, 10.96, 39.98], [0.01, 11.45, 36.86], [1.8, 10.97, 35.3], [0.01, 11.45, 33.74], [1.81, 10.98, 30.7], [0.01, 11.46, 29.15], [1.79, 10.97, 27.59], [2.25, 9.22, 49.27], [4.04, 8.74, 47.71], [2.25, 9.22, 46.15], [4.06, 8.74, 43.1], [2.26, 9.22, 41.54], [4.05, 8.74, 39.98], [2.26, 9.23, 36.86], [4.05, 8.75, 35.3], [2.26, 9.23, 33.74], [4.07, 8.75, 30.7], [2.27, 9.23, 29.15], [4.06, 8.75, 27.58], [-3.15, 10.71, 49.27], [-1.36, 10.22, 47.71], [-3.15, 10.71, 46.15], [-1.35, 10.22, 43.1], [-3.14, 10.71, 41.54], [-1.35, 10.22, 39.98], [-3.14, 10.71, 36.86], [-1.35, 10.23, 35.3], [-3.14, 10.71, 33.74], [-1.34, 10.23, 30.7], [-3.13, 10.72, 29.14], [-1.33, 10.24, 27.58], [-0.9, 8.48, 49.27], [0.89, 8.0, 47.71], [-0.9, 8.48, 46.15], [0.9, 8.0, 43.1], [-0.89, 8.48, 41.54], [0.9, 8.0, 39.98], [-0.89, 8.49, 36.86], [0.9, 8.0, 35.3], [-0.89, 8.49, 33.74], [0.91, 8.01, 30.7], [-0.88, 8.49, 29.14], [0.93, 8.01, 27.6], [1.35, 6.26, 49.27], [3.14, 5.77, 47.71], [1.35, 6.26, 46.15], [3.15, 5.77, 43.1], [1.36, 6.26, 41.54], [3.15, 5.77, 39.98], [1.36, 6.26, 36.86], [3.15, 5.78, 35.3], [1.36, 6.26, 33.74], [3.16, 5.79, 30.69], [1.37, 6.27, 29.14], [3.16, 5.79, 27.58], [-4.05, 7.74, 49.27], [-2.26, 7.26, 47.71], [-4.05, 7.74, 46.15], [-2.25, 7.26, 43.1], [-4.04, 7.74, 41.54], [-2.25, 7.25, 39.98], [-4.04, 7.75, 36.86], [-2.25, 7.26, 35.3], [-4.04, 7.75, 33.74], [-2.24, 7.26, 30.69], [-4.03, 7.75, 29.13], [-2.24, 7.27, 27.57], [-1.8, 5.51, 49.27], [-0.01, 5.03, 47.71], [-1.8, 5.52, 46.15], [0.0, 5.03, 43.1], [-1.79, 5.51, 41.54], [0.0, 5.03, 39.98], [-1.79, 5.52, 36.86], [0.0, 5.04, 35.3], [-1.79, 5.52, 33.74], [0.0, 5.04, 30.69], [-1.78, 5.53, 29.12], [0.02, 5.05, 27.57], [0.45, 3.29, 49.27], [-3.61, 12.45, 47.71], [0.45, 3.29, 46.15], [-3.6, 12.45, 43.1], [0.46, 3.29, 41.54], [-3.6, 12.45, 39.98], [0.46, 3.3, 36.86], [-3.6, 12.45, 35.3], [0.46, 3.3, 33.74], [-3.59, 12.46, 30.69], [0.47, 3.3, 29.13], [-3.59, 12.46, 27.58], [0.9, 14.41, 49.27], [2.69, 13.93, 47.71], [0.9, 14.42, 46.15], [2.7, 13.93, 43.1], [0.91, 14.41, 41.54], [2.7, 13.93, 39.98], [0.91, 14.42, 36.86], [2.7, 13.94, 35.3], [0.91, 14.42, 33.74], [2.71, 13.94, 30.68], [0.92, 14.42, 29.13], [2.71, 13.94, 27.57], [3.15, 12.19, 49.27], [-0.91, 2.06, 47.71], [3.15, 12.19, 46.15], [-0.9, 2.06, 43.1], [3.16, 12.19, 41.54], [-0.9, 2.06, 39.98], [3.16, 12.2, 36.86], [-0.9, 2.07, 35.3], [3.16, 12.2, 33.74], [-0.89, 2.08, 30.68], [3.17, 12.2, 29.13], [-0.89, 2.07, 27.57], [5.4, 9.96, 49.27], [-4.51, 9.48, 47.71], [5.4, 9.97, 46.15], [-4.5, 9.48, 43.1], [5.41, 9.96, 41.54], [-4.5, 9.48, 39.98], [5.41, 9.97, 36.86], [-4.5, 9.49, 35.3], [5.41, 9.97, 33.74], [-4.49, 9.49, 30.69], [5.42, 9.97, 29.13], [-4.48, 9.5, 27.57], [-1.35, 16.64, 49.27], [0.44, 16.16, 47.71], [-1.35, 16.64, 46.15], [0.45, 16.15, 43.1], [-1.34, 16.64, 41.54], [0.45, 16.15, 39.98], [-1.34, 16.65, 36.86], [0.45, 16.16, 35.3], [-1.34, 16.65, 33.74], [0.46, 16.17, 30.69], [-1.33, 16.65, 29.13], [0.46, 16.17, 27.57]], "relaxed_positions_A": [[0.01, 13.26, 6.73], [2.93, 6.03, 6.75], [-1.45, 14.46, 8.0], [1.47, 4.81, 8.01], [0.01, 15.67, 9.26], [-2.91, 13.22, 9.25], [2.92, 8.45, 9.8], [-0.0, 10.83, 9.8], [-4.39, 9.64, 11.09], [-1.46, 9.64, 11.09], [-2.93, 10.84, 12.36], [0.0, 8.45, 12.36], [0.0, 3.62, 12.8], [2.93, 6.02, 12.8], [-1.46, 14.46, 14.08], [1.46, 4.82, 14.08], [0.0, 6.02, 15.37], [-2.93, 13.27, 15.37], [2.93, 8.45, 15.81], [0.0, 1.2, 15.81], [-4.39, 9.64, 17.09], [-1.46, 9.64, 17.09], [-2.93, 10.84, 18.37], [0.0, 8.45, 18.37], [0.0, 3.62, 18.81], [2.93, 6.02, 18.81], [-1.46, 14.46, 20.09], [1.46, 4.82, 20.09], [-0.0, 6.01, 21.38], [-2.93, 13.28, 21.38], [2.88, 8.4, 21.89], [-0.03, 1.22, 21.85], [-4.42, 9.64, 23.1], [-1.49, 9.67, 23.11], [-2.97, 10.87, 24.37], [-0.05, 8.44, 24.37], [0.01, 3.61, 6.73], [-2.92, 6.03, 6.75], [-1.45, 4.81, 8.0], [1.47, 14.45, 8.01], [0.01, 6.03, 9.26], [2.94, 13.22, 9.25], [-2.93, 8.45, 9.8], [-0.0, 1.19, 9.8], [1.46, 9.64, 11.09], [4.39, 9.64, 11.09], [2.93, 10.84, 12.36], [0.0, 18.09, 12.36], [0.0, 13.27, 12.8], [-2.93, 6.02, 12.8], [-1.46, 4.82, 14.08], [1.46, 14.46, 14.08], [0.0, 15.66, 15.37], [2.93, 13.27, 15.37], [-2.93, 8.45, 15.81], [0.0, 10.84, 15.81], [1.46, 9.64, 17.09], [4.39, 9.64, 17.09], [2.93, 10.84, 18.37], [0.0, 18.09, 18.37], [0.0, 13.27, 18.81], [-2.93, 6.02, 18.81], [-1.46, 4.82, 20.09], [1.46, 14.46, 20.09], [-0.0, 15.65, 21.38], [2.92, 13.28, 21.38], [-2.94, 8.44, 21.84], [-0.01, 10.91, 21.9], [1.44, 9.65, 23.14], [4.37, 9.62, 23.11], [2.93, 10.85, 24.38], [-0.02, 18.05, 24.36], [-2.2, 13.66, 49.34], [-0.41, 13.17, 47.78], [-2.2, 13.66, 46.23], [-0.4, 13.17, 43.18], [-2.19, 13.66, 41.62], [-0.4, 13.17, 40.06], [-2.19, 13.66, 36.93], [-0.4, 13.18, 35.37], [-2.19, 13.66, 33.81], [-0.44, 13.21, 30.7], [-2.23, 13.69, 29.14], [-0.44, 13.2, 27.58], [0.05, 11.43, 49.34], [1.84, 10.95, 47.78], [0.05, 11.43, 46.23], [1.85, 10.95, 43.18], [0.06, 11.43, 41.62], [1.85, 10.95, 40.06], [0.06, 11.44, 36.93], [1.85, 10.96, 35.37], [0.06, 11.44, 33.81], [1.81, 10.98, 30.71], [0.02, 11.46, 29.15], [1.79, 10.98, 27.6], [2.3, 9.21, 49.34], [4.09, 8.72, 47.78], [2.3, 9.21, 46.23], [4.1, 8.72, 43.18], [2.31, 9.21, 41.62], [4.1, 8.72, 40.06], [2.31, 9.21, 36.93], [4.1, 8.73, 35.37], [2.31, 9.21, 33.81], [4.07, 8.75, 30.7], [2.27, 9.24, 29.15], [4.05, 8.75, 27.58], [-3.1, 10.69, 49.34], [-1.31, 10.21, 47.78], [-3.1, 10.69, 46.23], [-1.3, 10.21, 43.18], [-3.09, 10.69, 41.62], [-1.3, 10.21, 40.06], [-3.09, 10.7, 36.93], [-1.3, 10.21, 35.37], [-3.09, 10.7, 33.81], [-1.34, 10.23, 30.7], [-3.13, 10.72, 29.14], [-1.33, 10.24, 27.59], [-0.85, 8.47, 49.34], [0.94, 7.98, 47.78], [-0.85, 8.47, 46.23], [0.95, 7.98, 43.18], [-0.84, 8.46, 41.62], [0.95, 7.98, 40.06], [-0.84, 8.47, 36.93], [0.95, 7.99, 35.37], [-0.84, 8.47, 33.81], [0.91, 8.01, 30.7], [-0.88, 8.49, 29.14], [0.92, 8.01, 27.6], [1.4, 6.24, 49.34], [3.19, 5.76, 47.78], [1.4, 6.24, 46.23], [3.2, 5.76, 43.18], [1.41, 6.24, 41.62], [3.2, 5.76, 40.06], [1.41, 6.25, 36.93], [3.2, 5.76, 35.37], [1.41, 6.25, 33.81], [3.17, 5.79, 30.7], [1.37, 6.27, 29.15], [3.16, 5.79, 27.58], [-4.0, 7.72, 49.34], [-2.21, 7.24, 47.78], [-4.0, 7.72, 46.23], [-2.2, 7.24, 43.18], [-3.99, 7.72, 41.62], [-2.2, 7.24, 40.06], [-3.99, 7.73, 36.93], [-2.2, 7.25, 35.37], [-3.99, 7.73, 33.81], [-2.24, 7.27, 30.69], [-4.03, 7.75, 29.13], [-2.23, 7.27, 27.57], [-1.75, 5.5, 49.34], [0.04, 5.02, 47.78], [-1.75, 5.5, 46.23], [0.05, 5.01, 43.18], [-1.74, 5.5, 41.62], [0.05, 5.01, 40.06], [-1.74, 5.51, 36.93], [0.05, 5.02, 35.37], [-1.74, 5.51, 33.81], [0.0, 5.04, 30.69], [-1.78, 5.53, 29.13], [0.02, 5.05, 27.58], [0.5, 3.27, 49.34], [-3.56, 12.43, 47.78], [0.5, 3.28, 46.23], [-3.55, 12.43, 43.18], [0.51, 3.27, 41.62], [-3.55, 12.43, 40.06], [0.51, 3.28, 36.93], [-3.55, 12.44, 35.37], [0.51, 3.28, 33.81], [-3.59, 12.46, 30.69], [0.47, 3.3, 29.14], [-3.59, 12.46, 27.58], [0.95, 14.4, 49.34], [2.74, 13.92, 47.78], [0.95, 14.4, 46.23], [2.75, 13.91, 43.18], [0.96, 14.4, 41.62], [2.75, 13.91, 40.06], [0.96, 14.41, 36.93], [2.75, 13.92, 35.37], [0.96, 14.41, 33.81], [2.71, 13.95, 30.69], [0.92, 14.43, 29.14], [2.71, 13.94, 27.57], [3.2, 12.17, 49.34], [-0.86, 2.05, 47.78], [3.2, 12.17, 46.23], [-0.85, 2.05, 43.18], [3.21, 12.17, 41.62], [-0.85, 2.05, 40.06], [3.21, 12.18, 36.93], [-0.85, 2.06, 35.37], [3.21, 12.18, 33.81], [-0.89, 2.08, 30.69], [3.17, 12.2, 29.13], [-0.89, 2.08, 27.57], [5.45, 9.95, 49.34], [-4.46, 9.47, 47.78], [5.45, 9.95, 46.23], [-4.45, 9.46, 43.18], [5.46, 9.95, 41.62], [-4.45, 9.46, 40.06], [5.46, 9.96, 36.93], [-4.45, 9.47, 35.37], [5.46, 9.96, 33.81], [-4.49, 9.49, 30.69], [5.42, 9.98, 29.13], [-4.48, 9.5, 27.58], [-1.3, 16.62, 49.34], [0.49, 16.14, 47.78], [-1.3, 16.62, 46.23], [0.5, 16.14, 43.18], [-1.29, 16.62, 41.62], [0.5, 16.14, 40.06], [-1.29, 16.63, 36.93], [0.5, 16.15, 35.37], [-1.29, 16.63, 33.81], [0.46, 16.17, 30.69], [-1.33, 16.65, 29.14], [0.46, 16.17, 27.58]], "largest_force_eV_per_A": 0.025}, "run_times": ["structure search with the learned potential PET-MAD and D3 (228 atoms): 412 s on 16 vCPUs (AMD EPYC).", "r²SCAN+rVV10 potentials and edges of a bulk crystal in our DFT code, 2 runs (6 atoms): 5 to 6 s each on 16 vCPUs (AMD EPYC, Intel Xeon).", "HSE06 band edges of a bulk crystal in our DFT code, 2 runs (6 atoms): 6 to 11 s each on 16 vCPUs (AMD EPYC).", "r²SCAN+rVV10 relaxation of a slab in our DFT code, 3 runs (72 to 228 atoms): 36 to 490 s each on 16 vCPUs (AMD EPYC, Intel Xeon).", "r²SCAN+rVV10 single point of a slab in our DFT code, 3 runs (72 to 228 atoms): 33 to 273 s each on 16 vCPUs (AMD EPYC, Intel Xeon)."]}